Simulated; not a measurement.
{"series": "Guests in hexagonal MoC, between the sites", "what_changes": "the guest", "about": "These values are gathered from the members' own records, and the series may have further members that aren't given here. A pair of members is compared in the methods that have both. The methods disagree on it if two put it in opposite orders, each by more than any stated margin, and it's otherwise too close to tell if one is within that margin. Signs are counted likewise. A percentage is null where the mean size is within the margin. Agreement between methods doesn't show that they're right.", "quantities": [{"quantity": "the solution energy from the guest's element, in eV", "methods_and_checks": ["Calculated in the DFT code at 0 K, at r²SCAN's structures, which began from a learned potential's search. The other methods are single points. These solution energies haven't been checked against measurements."], "members": [{"member": "Li", "r²SCAN": 2.38, "PBEsol": 2.4, "RPBE": 2.5, "optB86b-vdW": 2.37}, {"member": "Be", "r²SCAN": 0.4, "PBEsol": 0.4, "RPBE": 0.46, "optB86b-vdW": 0.42}, {"member": "Na", "r²SCAN": 10.45, "PBEsol": 10.66, "RPBE": 10.69, "optB86b-vdW": 10.37}, {"member": "Mg", "r²SCAN": 7.93, "PBEsol": 8.14, "RPBE": 8.04, "optB86b-vdW": 7.87}, {"member": "Al", "r²SCAN": 5.51, "PBEsol": 5.73, "RPBE": 5.58, "optB86b-vdW": 5.54}, {"member": "Si", "r²SCAN": 4.5, "PBEsol": 4.48, "RPBE": 4.53, "optB86b-vdW": 4.6}, {"member": "Ti", "note": "In its lowest form the guest has taken a host atom's site, and pushed that atom out.", "r²SCAN": 7.18, "PBEsol": 6.93, "RPBE": 7.06, "optB86b-vdW": 6.95}, {"member": "V", "r²SCAN": 6.47, "PBEsol": 6.28, "RPBE": 6.32, "optB86b-vdW": 6.31}, {"member": "Cr", "r²SCAN": 6.76, "PBEsol": 6.28, "RPBE": 6.32, "optB86b-vdW": 6.33}, {"member": "Mn", "r²SCAN": 6.1, "PBEsol": 5.81, "RPBE": 5.73, "optB86b-vdW": 5.69}, {"member": "Fe", "r²SCAN": 5.93, "PBEsol": 5.46, "RPBE": 5.5, "optB86b-vdW": 5.42}, {"member": "Co", "r²SCAN": 5.32, "PBEsol": 5.09, "RPBE": 5.13, "optB86b-vdW": 5.08}, {"member": "Ni", "r²SCAN": 5.0, "PBEsol": 4.95, "RPBE": 5.0, "optB86b-vdW": 4.96}, {"member": "Cu", "r²SCAN": 5.83, "PBEsol": 5.82, "RPBE": 5.91, "optB86b-vdW": 5.86}, {"member": "Zn", "r²SCAN": 6.57, "PBEsol": 6.63, "RPBE": 6.75, "optB86b-vdW": 6.64}, {"member": "Ga", "r²SCAN": 6.99, "PBEsol": 7.04, "RPBE": 7.15, "optB86b-vdW": 7.08}, {"member": "Ge", "note": "In its lowest form the guest has taken a host atom's site, and pushed that atom out.", "r²SCAN": 7.19, "PBEsol": 6.73, "RPBE": 7.0, "optB86b-vdW": 6.96}, {"member": "Nb", "note": "In its lowest form the guest has taken a host atom's site, and pushed that atom out.", "r²SCAN": 8.48, "PBEsol": 8.38, "RPBE": 8.2, "optB86b-vdW": 8.33}, {"member": "Ru", "r²SCAN": 9.06, "PBEsol": 8.96, "RPBE": 8.76, "optB86b-vdW": 8.96}, {"member": "Rh", "note": "In its lowest form the guest has taken a host atom's site, and pushed that atom out.", "r²SCAN": 8.95, "PBEsol": 8.88, "RPBE": 8.67, "optB86b-vdW": 8.86}, {"member": "Pd", "note": "In its lowest form the guest has taken a host atom's site, and pushed that atom out.", "r²SCAN": 9.56, "PBEsol": 9.31, "RPBE": 9.25, "optB86b-vdW": 9.33}, {"member": "Ag", "note": "In its lowest form the guest has taken a host atom's site, and pushed that atom out.", "r²SCAN": 11.61, "PBEsol": 11.19, "RPBE": 11.25, "optB86b-vdW": 11.23}, {"member": "Cd", "note": "In its lowest form the guest has taken a host atom's site, and pushed that atom out.", "r²SCAN": 12.3, "PBEsol": 11.9, "RPBE": 12.02, "optB86b-vdW": 11.92}, {"member": "In", "note": "In its lowest form the guest has taken a host atom's site, and pushed that atom out.", "r²SCAN": 12.16, "PBEsol": 11.84, "RPBE": 11.97, "optB86b-vdW": 11.88}, {"member": "Sn", "note": "In its lowest form the guest has taken a host atom's site, and pushed that atom out.", "r²SCAN": 11.64, "PBEsol": 11.17, "RPBE": 11.28, "optB86b-vdW": 11.3}, {"member": "Sb", "note": "In its lowest form the guest has taken a host atom's site, and pushed that atom out.", "r²SCAN": 10.81, "PBEsol": 10.32, "RPBE": 10.46, "optB86b-vdW": 10.51}, {"member": "Ta", "note": "In its lowest form the guest has taken a host atom's site, and pushed that atom out.", "r²SCAN": 8.38, "PBEsol": 8.29, "RPBE": 8.13, "optB86b-vdW": 8.24}, {"member": "W", "note": "In its lowest form the guest has taken a host atom's site, and pushed that atom out.", "r²SCAN": 9.05, "PBEsol": 8.81, "RPBE": 8.68, "optB86b-vdW": 8.81}, {"member": "Re", "note": "In its lowest form the guest has taken a host atom's site, and pushed that atom out.", "r²SCAN": 9.21, "PBEsol": 9.01, "RPBE": 8.87, "optB86b-vdW": 9.03}, {"member": "Os", "note": "In its lowest form the guest has taken a host atom's site, and pushed that atom out.", "r²SCAN": 9.7, "PBEsol": 9.52, "RPBE": 9.34, "optB86b-vdW": 9.53}, {"member": "Ir", "note": "In its lowest form the guest has taken a host atom's site, and pushed that atom out.", "r²SCAN": 9.56, "PBEsol": 9.57, "RPBE": 9.24, "optB86b-vdW": 9.5}, {"member": "Pt", "note": "In its lowest form the guest has taken a host atom's site, and pushed that atom out.", "r²SCAN": 9.85, "PBEsol": 9.74, "RPBE": 9.51, "optB86b-vdW": 9.7}, {"member": "Au", "note": "In its lowest form the guest has taken a host atom's site, and pushed that atom out.", "r²SCAN": 11.45, "PBEsol": 11.15, "RPBE": 11.07, "optB86b-vdW": 11.17}], "agreement": {"margin": 0.05, "PBEsol against r²SCAN": {"on_each_member's_sign": {"agree": 33, "disagree": 0}, "on_each_pair's_order": {"agree": 511, "disagree": 7, "too_close_to_tell": 10}, "mean_difference": -0.164, "mean_absolute_difference_as_percent_of_the_mean_size": 2.7, "mean_absolute_difference_in_changes_between_members_as_percent_of_their_mean_size": 7.6}, "RPBE against r²SCAN": {"on_each_member's_sign": {"agree": 33, "disagree": 0}, "on_each_pair's_order": {"agree": 514, "disagree": 7, "too_close_to_tell": 7}, "mean_difference": -0.179, "mean_absolute_difference_as_percent_of_the_mean_size": 3.1, "mean_absolute_difference_in_changes_between_members_as_percent_of_their_mean_size": 7.3}, "optB86b-vdW against r²SCAN": {"on_each_member's_sign": {"agree": 33, "disagree": 0}, "on_each_pair's_order": {"agree": 514, "disagree": 6, "too_close_to_tell": 8}, "mean_difference": -0.168, "mean_absolute_difference_as_percent_of_the_mean_size": 2.4, "mean_absolute_difference_in_changes_between_members_as_percent_of_their_mean_size": 5.9}}}, {"quantity": "the migration barrier as an interstitial, along the easiest direction, in eV", "methods_and_checks": ["Calculated in the DFT code at 0 K, at r²SCAN's structures, which began from a learned potential's search. The other methods are single points. Interstitials' barriers in compounds haven't been checked against measurements."], "members": [{"member": "Li", "r²SCAN": 3.96, "PBEsol": 3.56, "RPBE": 3.51, "optB86b-vdW": 3.68}, {"member": "Be", "r²SCAN": 4.66, "PBEsol": 4.35, "RPBE": 4.26, "optB86b-vdW": 4.39}, {"member": "Na", "r²SCAN": 0.86, "PBEsol": 0.7, "RPBE": 0.65, "optB86b-vdW": 0.75}, {"member": "Mg", "r²SCAN": 1.78, "PBEsol": 1.26, "RPBE": 1.33, "optB86b-vdW": 1.48}, {"member": "Al", "r²SCAN": 2.13, "PBEsol": 1.63, "RPBE": 1.74, "optB86b-vdW": 1.83}, {"member": "Si", "r²SCAN": 2.16, "PBEsol": 1.7, "RPBE": 1.78, "optB86b-vdW": 1.84}, {"member": "Ti", "note": "In its lowest form the guest has taken a host atom's site, and pushed that atom out.", "r²SCAN": 2.11, "PBEsol": 2.22, "RPBE": 2.0, "optB86b-vdW": 2.02}, {"member": "V", "r²SCAN": 1.75, "PBEsol": 1.7, "RPBE": 1.63, "optB86b-vdW": 1.66}, {"member": "Cr", "r²SCAN": 1.65, "PBEsol": 1.66, "RPBE": 1.53, "optB86b-vdW": 1.6}, {"member": "Mn", "r²SCAN": 1.68, "PBEsol": 1.33, "RPBE": 1.41, "optB86b-vdW": 1.47}, {"member": "Fe", "r²SCAN": 1.61, "PBEsol": 1.43, "RPBE": 1.47, "optB86b-vdW": 1.55}, {"member": "Co", "r²SCAN": 2.17, "PBEsol": 1.93, "RPBE": 1.94, "optB86b-vdW": 2.01}, {"member": "Ni", "r²SCAN": 2.75, "PBEsol": 2.49, "RPBE": 2.44, "optB86b-vdW": 2.53}, {"member": "Cu", "r²SCAN": 2.85, "PBEsol": 2.57, "RPBE": 2.49, "optB86b-vdW": 2.59}, {"member": "Zn", "r²SCAN": 2.2, "PBEsol": 1.89, "RPBE": 1.83, "optB86b-vdW": 1.93}, {"member": "Ga", "r²SCAN": 1.5, "PBEsol": 1.21, "RPBE": 1.19, "optB86b-vdW": 1.27}, {"member": "Ge", "note": "In its lowest form the guest has taken a host atom's site, and pushed that atom out.", "r²SCAN": 1.63, "PBEsol": 1.73, "RPBE": 1.56, "optB86b-vdW": 1.64}, {"member": "Nb", "note": "In its lowest form the guest has taken a host atom's site, and pushed that atom out.", "r²SCAN": 3.68, "PBEsol": 4.0, "RPBE": 3.6, "optB86b-vdW": 3.74}, {"member": "Ru", "r²SCAN": 1.02, "PBEsol": 1.27, "RPBE": 0.99, "optB86b-vdW": 1.06}, {"member": "Rh", "note": "In its lowest form the guest has taken a host atom's site, and pushed that atom out.", "r²SCAN": 1.04, "PBEsol": 1.06, "RPBE": 0.98, "optB86b-vdW": 1.0}, {"member": "Pd", "note": "In its lowest form the guest has taken a host atom's site, and pushed that atom out.", "r²SCAN": 1.71, "PBEsol": 1.72, "RPBE": 1.6, "optB86b-vdW": 1.66}, {"member": "Ag", "note": "In its lowest form the guest has taken a host atom's site, and pushed that atom out.", "r²SCAN": 1.9, "PBEsol": 1.9, "RPBE": 1.77, "optB86b-vdW": 1.84}, {"member": "Cd", "note": "In its lowest form the guest has taken a host atom's site, and pushed that atom out.", "r²SCAN": 1.77, "PBEsol": 1.87, "RPBE": 1.7, "optB86b-vdW": 1.78}, {"member": "In", "note": "In its lowest form the guest has taken a host atom's site, and pushed that atom out.", "r²SCAN": 2.1, "PBEsol": 2.36, "RPBE": 2.13, "optB86b-vdW": 2.2}, {"member": "Sn", "note": "In its lowest form the guest has taken a host atom's site, and pushed that atom out.", "r²SCAN": 2.93, "PBEsol": 3.35, "RPBE": 3.0, "optB86b-vdW": 3.09}, {"member": "Sb", "note": "In its lowest form the guest has taken a host atom's site, and pushed that atom out.", "r²SCAN": 4.43, "PBEsol": 4.81, "RPBE": 4.4, "optB86b-vdW": 4.54}, {"member": "Ta", "note": "In its lowest form the guest has taken a host atom's site, and pushed that atom out. Its own record lists a doubt.", "r²SCAN": 4.0, "PBEsol": 4.34, "RPBE": 3.96, "optB86b-vdW": 4.07}, {"member": "W", "note": "In its lowest form the guest has taken a host atom's site, and pushed that atom out.", "r²SCAN": 3.58, "PBEsol": 3.99, "RPBE": 3.55, "optB86b-vdW": 3.67}, {"member": "Re", "note": "In its lowest form the guest has taken a host atom's site, and pushed that atom out.", "r²SCAN": 2.38, "PBEsol": 2.87, "RPBE": 2.43, "optB86b-vdW": 2.54}, {"member": "Os", "note": "In its lowest form the guest has taken a host atom's site, and pushed that atom out.", "r²SCAN": 1.5, "PBEsol": 1.92, "RPBE": 1.49, "optB86b-vdW": 1.62}, {"member": "Ir", "note": "In its lowest form the guest has taken a host atom's site, and pushed that atom out.", "r²SCAN": 1.08, "PBEsol": 1.27, "RPBE": 1.03, "optB86b-vdW": 1.1}, {"member": "Pt", "note": "In its lowest form the guest has taken a host atom's site, and pushed that atom out.", "r²SCAN": 1.69, "PBEsol": 1.77, "RPBE": 1.63, "optB86b-vdW": 1.71}, {"member": "Au", "note": "In its lowest form the guest has taken a host atom's site, and pushed that atom out.", "r²SCAN": 2.48, "PBEsol": 2.49, "RPBE": 2.33, "optB86b-vdW": 2.42}], "agreement": {"margin": 0.05, "PBEsol against r²SCAN": {"on_each_member's_sign": {"agree": 33, "disagree": 0}, "on_each_pair's_order": {"agree": 438, "disagree": 40, "too_close_to_tell": 50}, "mean_difference": -0.0118, "mean_absolute_difference_as_percent_of_the_mean_size": 11.0, "mean_absolute_difference_in_changes_between_members_as_percent_of_their_mean_size": 32.0}, "RPBE against r²SCAN": {"on_each_member's_sign": {"agree": 33, "disagree": 0}, "on_each_pair's_order": {"agree": 473, "disagree": 17, "too_close_to_tell": 38}, "mean_difference": -0.163, "mean_absolute_difference_as_percent_of_the_mean_size": 7.6, "mean_absolute_difference_in_changes_between_members_as_percent_of_their_mean_size": 16.0}, "optB86b-vdW against r²SCAN": {"on_each_member's_sign": {"agree": 33, "disagree": 0}, "on_each_pair's_order": {"agree": 470, "disagree": 16, "too_close_to_tell": 42}, "mean_difference": -0.0745, "mean_absolute_difference_as_percent_of_the_mean_size": 5.9, "mean_absolute_difference_in_changes_between_members_as_percent_of_their_mean_size": 15.9}}}]}